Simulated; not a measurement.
{"reaction": "Rh(C2H4)(acac) + H2 → RhH2(C2H4)(acac)", "what": "Oxidative addition in the gas: the metal inserts into the H–H bond of H2.", "abbreviations": {"acac": "acetylacetonate, C5H7O2"}, "about": "One reaction of two uncharged molecules in the gas. The first is a precursor for atomic layer or chemical vapour deposition, a fragment of one or the product of its earlier exchanges, and the other a co-reactant, etchant, by-product or radical that it may meet. Such reactions run where doses overlap, and are only analogues of those on a surface. The reaction was listed by rule, so the same pair may react faster in another way, and its molecules may never have been made. Each is taken as a monomer, though some, such as BH3 and many of Al's, dimerise. Formulas show which atoms are joined, and no multiple bonds.", "method": {"program": "PySCF 2.15.1, in Gaussian basis sets with density fitting. Elements beyond Kr have scalar-relativistic core potentials, and lighter ones no relativity.", "search": "The learned potential OrbMol-v2 searched each molecule's shapes, conformers and spins. It sought the path from random guesses with the bonds half made, and by drawing the free molecules together, and followed each saddle down on both sides. Isomers of one complex are taken to interconvert freely.", "structures": "The lowest few forms of each molecule and the lowest path's saddles were relaxed in ωB97X-D3(BJ), in def2-TZVP with def2-SVP on C and H. So were that path's intermediates, and the reactants' complex and the deepest one where the potential binds them by over 34 kJ/mol, in one whole spin. That functional also gave the harmonic vibrations (by finite differences), the dipoles, the Mayer bond orders and the Hirshfeld charges, whose free atoms are spherical, spin-restricted Hartree–Fock ones."}, "no_result": "No minimum was found in which RhH2(C2H4)(acac) stays as it's written. In ωB97X-D3(BJ) its one start relaxed to a form in which a new H–H bond has formed. So no path was sought.", "run_times": ["search over shapes, conformers and spins, with the learned potential OrbMol-v2, 3 runs (2 to 23 atoms): 12 to 126 s each on 4 vCPUs (AMD EPYC, Intel Xeon).", "ωB97X-D3(BJ) relaxations and vibrations, and single points in four functionals, in PySCF, 2 runs (21 to 23 atoms): 1,050 to 4,312 s each on 8 vCPUs (AMD EPYC).", "ωB97X-D3(BJ) relaxations and vibrations, and single points in four functionals, in PySCF (2 atoms): 8 s on 4 vCPUs (AMD EPYC)."]}